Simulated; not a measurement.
{"series": "Na in conducting carbides, between the sites", "what_changes": "the host", "about": "These values are gathered from the members' own records, and the series may have further members that aren't given here. A pair of members is compared in the methods that have both. The methods disagree on it if two put it in opposite orders, each by more than any stated margin, and it's otherwise too close to tell if one is within that margin. Signs are counted likewise. A percentage is null where the mean size is within the margin. Agreement between methods doesn't show that they're right.", "quantities": [{"quantity": "the solution energy from the guest's element, in eV", "methods_and_checks": [{"for": ["TiC", "Ti₂AlC", "Ti₃SiC₂", "V₂AlC", "ZrC", "NbC", "Mo₂C", "hexagonal MoC", "HfC", "TaC", "Ta₂AlC", "Ta₂C", "WC", "W₂C"], "about": "Calculated in the DFT code at 0 K, at r²SCAN's structures, which began from a learned potential's search. The other methods are single points. These solution energies haven't been checked against measurements."}, {"for": ["VC"], "about": "The other methods are single points. These solution energies haven't been checked against measurements."}], "members": [{"member": "TiC", "note": "In its lowest form the guest has taken a host atom's site, and pushed that atom out.", "r²SCAN": 7.32, "PBEsol": 7.15, "RPBE": 7.07, "optB86b-vdW": 7.28}, {"member": "Ti₂AlC", "note": "In its lowest form the guest has taken a host atom's site, and pushed that atom out.", "r²SCAN": 3.49, "PBEsol": 3.55, "RPBE": 3.49, "optB86b-vdW": 3.46}, {"member": "Ti₃SiC₂", "note": "In its lowest form the guest has taken a host atom's site, and pushed that atom out.", "r²SCAN": 3.69, "PBEsol": 3.89, "RPBE": 3.76, "optB86b-vdW": 3.93}, {"member": "VC"}, {"member": "V₂AlC", "r²SCAN": 6.41, "PBEsol": 6.31, "RPBE": 6.11, "optB86b-vdW": 6.09}, {"member": "ZrC", "r²SCAN": 7.63, "PBEsol": 7.44, "RPBE": 7.52, "optB86b-vdW": 7.69}, {"member": "NbC", "note": "In its lowest form the guest has taken a host atom's site, and pushed that atom out. Its own record lists a doubt.", "r²SCAN": 9.35, "PBEsol": 9.11, "RPBE": 9.13, "optB86b-vdW": 9.22}, {"member": "Mo₂C", "r²SCAN": 6.44, "PBEsol": 6.7, "RPBE": 6.75, "optB86b-vdW": 6.42}, {"member": "hexagonal MoC", "r²SCAN": 10.45, "PBEsol": 10.66, "RPBE": 10.69, "optB86b-vdW": 10.37}, {"member": "HfC", "r²SCAN": 8.69, "PBEsol": 8.98, "RPBE": 8.94, "optB86b-vdW": 8.78}, {"member": "TaC", "r²SCAN": 10.95, "PBEsol": 11.31, "RPBE": 11.22, "optB86b-vdW": 10.99}, {"member": "Ta₂AlC", "r²SCAN": 4.77, "PBEsol": 4.73, "RPBE": 4.8, "optB86b-vdW": 4.63}, {"member": "Ta₂C", "r²SCAN": 8.52, "PBEsol": 8.33, "RPBE": 8.51, "optB86b-vdW": 8.27}, {"member": "WC", "r²SCAN": 11.53, "PBEsol": 11.62, "RPBE": 11.7, "optB86b-vdW": 11.35}, {"member": "W₂C", "r²SCAN": 6.27, "PBEsol": 6.49, "RPBE": 6.58, "optB86b-vdW": 6.16}]}, {"quantity": "the migration barrier as an interstitial, along the easiest direction, in eV", "methods_and_checks": [{"for": ["TiC", "Ti₂AlC", "Ti₃SiC₂", "V₂AlC", "ZrC", "NbC", "Mo₂C", "hexagonal MoC", "HfC", "TaC", "Ta₂AlC", "Ta₂C", "WC", "W₂C"], "about": "Calculated in the DFT code at 0 K, at r²SCAN's structures, which began from a learned potential's search. The other methods are single points. Interstitials' barriers in compounds haven't been checked against measurements."}, {"for": ["VC"], "about": "The other methods are single points. Interstitials' barriers in compounds haven't been checked against measurements."}], "members": [{"member": "TiC", "note": "In its lowest form the guest has taken a host atom's site, and pushed that atom out.", "r²SCAN": 3.11, "PBEsol": 3.5, "RPBE": 3.31, "optB86b-vdW": 3.14}, {"member": "Ti₂AlC", "note": "In its lowest form the guest has taken a host atom's site, and pushed that atom out.", "r²SCAN": 0.24, "PBEsol": 0.18, "RPBE": 0.21, "optB86b-vdW": 0.15}, {"member": "Ti₃SiC₂", "note": "In its lowest form the guest has taken a host atom's site, and pushed that atom out.", "r²SCAN": 0.24, "PBEsol": 0.22, "RPBE": 0.25, "optB86b-vdW": 0.17}, {"member": "VC"}, {"member": "V₂AlC", "r²SCAN": 0.19, "PBEsol": 0.14, "RPBE": 0.22, "optB86b-vdW": 0.14}, {"member": "ZrC", "r²SCAN": 1.18, "PBEsol": 1.74, "RPBE": 1.56, "optB86b-vdW": 1.31}, {"member": "NbC", "note": "In its lowest form the guest has taken a host atom's site, and pushed that atom out. Its own record lists a doubt.", "r²SCAN": 1.19, "PBEsol": 1.9, "RPBE": 1.65, "optB86b-vdW": 1.49}, {"member": "Mo₂C", "r²SCAN": 0.8, "PBEsol": 0.84, "RPBE": 0.72, "optB86b-vdW": 0.84}, {"member": "hexagonal MoC", "r²SCAN": 0.86, "PBEsol": 0.7, "RPBE": 0.65, "optB86b-vdW": 0.75}, {"member": "HfC", "r²SCAN": 1.18, "PBEsol": 1.19, "RPBE": 1.07, "optB86b-vdW": 1.18}, {"member": "TaC", "r²SCAN": 0.93, "PBEsol": 0.93, "RPBE": 0.84, "optB86b-vdW": 0.93}, {"member": "Ta₂AlC", "r²SCAN": 0.26, "PBEsol": 0.18, "RPBE": 0.19, "optB86b-vdW": 0.19}, {"member": "Ta₂C", "r²SCAN": 1.86, "PBEsol": 1.86, "RPBE": 1.81, "optB86b-vdW": 1.84}, {"member": "WC", "r²SCAN": 1.75, "PBEsol": 1.74, "RPBE": 1.79, "optB86b-vdW": 1.92}, {"member": "W₂C", "r²SCAN": 1.47, "PBEsol": 1.45, "RPBE": 1.37, "optB86b-vdW": 1.48}]}]}